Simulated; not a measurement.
{"material": "Fd-3m Ge(110) on Pnma Sb₂S₃(100)", "family": "junctions of semiconductors and insulators", "design": {"substrate": "Sb2S3", "film": "Ge", "fit": 1}, "method": "One abrupt interface between two stoichiometric slabs in vacuum, at 0 K, with the film strained to the substrate. Indices are on the axes of each space group's standard setting. Each crystal was relaxed beforehand in r²SCAN+rVV10 in VASP. The learned potential PET-MAD ranked its faces and endings, and with D3 chose the arrangement, and but for magnetic metals and some other magnets set the film's thinning and inner displacements and each slab's far face, which DFT holds as they are. r²SCAN+rVV10 in our DFT code (PAW, 480 eV, dipole correction) relaxed up to 6 Å on each side of the interface, and the same atoms of each slab alone, for up to three pairs of endings. The values are those of the pair with the highest work of separation less the cost of its two cuts, which is the potential's less what the bare slabs gain in DFT. Band edges are those of the unstrained bulk crystals in HSE06, plus any spin–orbit shift from r²SCAN in VASP, lined up by the atoms' potentials in each slab's middle, and followed to the interface along any field there.", "check_against_measurements": {"summary": "The valence offsets were compared with published measurements on 103 pairs, whatever face was measured, and the conduction offsets on 40, many of them derived from measured gaps. They were 0.91 and 0.93 eV off (root mean square). Half of the valence offsets were within 0.38 eV, but 19 missed by over 1 eV, and the worst by 3.9 eV. Sorted afterwards, those with a face that is said to be made neutral by a partly filled plane, or with a warning of a field, did no better than predicting no change, and those with a gap of over 6 eV were about 1.2 eV off. The work and the dipole are unchecked. About a fifth of the library was added after this comparison: most of its magnets, ordered alloys and semimetals, every crystal of over 24 atoms, and those with Pr, Nd or a noble gas.", "properties": {"valence offset": {"bar": "missed, with a mean error in a change of 0.92 eV, against a bar of 0.35 and 1.76 for predicting no change", "least_change_taken_as_resolved": "0.95 eV"}, "conduction offset": {"bar": "missed, with a mean error in a change of 0.70 eV, against a bar of 0.35 and 1.42 for predicting no change", "least_change_taken_as_resolved": "0.95 eV"}}}, "known_limit": "Our DFT code often warns that a k-mesh, which is shifted off Γ, lacks the crystal's symmetry. For 107 bulk crystals with that warning, the HSE06 gaps were within 0.1 eV of VASP's. Its effect on the slabs is untested.", "warnings": ["Nothing tests how far the two crystals would react in time, or whether this interface could be grown. Other faces, endings or oxygen contents can give very different values."], "caution": "Some of these results are doubtful; see the notes after them.", "substrate": {"formula": "Sb2S3", "space_group": "Pnma", "lattice_lengths_A": [11.443, 3.839, 11.22], "face": "(100)", "cells_in_the_ending": 1, "outer_planes_before_relaxing": "S, SbS at 0.8 Å, SbS at 1.9 Å, SbS at 2.8 Å", "on_the_relaxed_bare_face": "each element's outermost atom lies at a depth of 0.0 Å for S and 0.7 Å for Sb", "hse06_gap_eV": 1.78, "r2scan_rvv10_gap_without_spin_orbit_coupling_eV": 1.47, "spin_orbit_coupling_included": true, "bare_ionisation_energy_eV": 5.78, "bare_electron_affinity_eV": 4.0}, "film": {"formula": "Ge", "space_group": "Fd-3m", "lattice_lengths_A": [5.658, 5.658, 5.658], "face": "(110)", "cells_in_the_ending": 1, "outer_planes_before_relaxing": "Ge₂, Ge₂ at 2.0 Å", "note": "The lattice lengths are the unstrained crystal's, and the bare levels the strained film's.", "hse06_gap_eV": 0.67, "r2scan_rvv10_gap_without_spin_orbit_coupling_eV": 0.44, "spin_orbit_coupling_included": true, "bare_ionisation_energy_eV": 4.58, "bare_electron_affinity_eV": 3.91}, "fit": "2 cells of Ge(110) on 1 of Sb₂S₃(100), with [1-10] along [010], in 43.1 Å² and 88 atoms; the film is strained by −0.9% and −4.0% in the plane and +1.5% along its normal", "values": {"valence_offset_eV": 1.62, "conduction_offset_eV": 0.51, "work_of_separation_J_per_m2": 0.72, "shortest_distance_across_A": 2.27, "interface_dipole_eV": 0.42, "alignment": "staggered (type II), with the lower conduction edge in Sb₂S₃ and the higher valence edge in Ge"}, "standard_errors": {}, "definitions": {"valence_offset_eV": "The film's valence edge less the substrate's.", "conduction_offset_eV": "The film's conduction edge less the substrate's.", "work_of_separation_J_per_m2": "The energy to part the interface into two relaxed slabs, with the film still strained.", "shortest_distance_across_A": "The shortest distance between an atom of the substrate and one of the film.", "interface_dipole_eV": "How far joining raises the film's levels against the substrate's, from where a common vacuum level puts them."}, "search": ["the learned potential PET-MAD, with D3's dispersion, relaxed 32 placings, and has a work of separation of 0.72 J/m² for this one", "Sb₂S₃ ends, before relaxing and in one cell of its face, in S, SbS at 0.8 Å, SbS at 1.9 Å, SbS at 2.8 Å", "Ge ends, before relaxing and in one cell of its face, in Ge₂, Ge₂ at 2.0 Å", "the far face of Ge, away from the interface, is capped with hydrogen, which the count of atoms includes"], "other_endings": [], "bonding": "shortest distance across 2.27 Å (Ge–S, the film's atom first); contacts within 1.17 times their covalent radii and 0.7 Å of both atoms' shortest: Ge–S 4.6 per nm² at 2.27–2.30 Å, Ge–Sb 2.3 per nm² at 2.70 Å", "structure": {"cell_A": [[3.839, 0.0, 0.0], [0.0, 11.22, 0.0], [0.0, 0.0, 60.48]], "symbols": "S Sb S S Sb Sb S S Sb S S Sb S S Sb Sb S S Sb S S Sb S S Sb Sb S S Sb S S Sb S S Sb Sb S S Sb S Ge Ge Ge Ge Ge Ge Ge Ge Ge Ge Ge Ge Ge Ge Ge Ge Ge Ge Ge Ge Ge Ge H H Ge Ge Ge Ge Ge Ge Ge Ge Ge Ge Ge Ge Ge Ge Ge Ge Ge Ge Ge Ge Ge Ge H H", "substrate_atoms": 40, "positions_from_the_learned_potential_A": [[0.95, 2.08, 7.75], [2.87, 0.43, 8.44], [2.87, 4.95, 8.5], [0.96, 9.77, 9.57], [0.95, 3.83, 9.68], [2.87, 7.6, 10.43], [2.87, 1.31, 10.71], [0.95, 6.25, 11.47], [0.95, 10.8, 11.81], [2.87, 9.02, 12.48], [0.96, 3.47, 13.48], [2.88, 5.22, 14.14], [2.88, 0.68, 14.41], [0.96, 6.98, 15.26], [0.96, 1.95, 15.5], [2.88, 9.27, 16.16], [2.88, 4.24, 16.4], [0.96, 10.54, 17.25], [0.96, 6.0, 17.52], [2.88, 7.75, 18.18], [0.96, 2.14, 19.21], [2.88, 0.39, 19.86], [2.88, 4.93, 20.13], [0.96, 9.85, 20.98], [0.96, 3.66, 21.22], [2.88, 7.56, 21.88], [2.88, 1.37, 22.12], [0.96, 6.29, 22.97], [0.96, 10.83, 23.24], [2.88, 9.08, 23.9], [1.13, 3.54, 24.97], [3.34, 5.42, 25.51], [3.01, 0.67, 25.99], [1.05, 7.34, 26.55], [1.08, 1.99, 26.98], [3.2, 9.04, 27.61], [3.08, 4.21, 27.8], [1.08, 10.48, 29.02], [1.13, 5.55, 29.04], [3.06, 7.4, 29.63], [3.01, 2.86, 51.51], [1.09, 4.28, 51.51], [1.09, 5.65, 49.5], [3.01, 7.1, 49.5], [3.0, 2.84, 47.47], [1.09, 4.29, 47.47], [1.08, 5.65, 45.44], [3.0, 1.49, 45.44], [3.0, 2.84, 43.41], [1.08, 4.29, 43.41], [1.08, 5.65, 41.38], [3.0, 7.1, 41.38], [3.0, 2.84, 39.35], [1.08, 4.29, 39.35], [1.08, 5.65, 37.32], [3.0, 1.49, 37.32], [3.0, 2.84, 35.29], [1.08, 4.29, 35.3], [1.09, 5.55, 33.21], [3.0, 6.99, 33.36], [3.01, 2.54, 30.87], [1.09, 4.02, 31.28], [3.01, 1.91, 52.72], [1.09, 5.22, 52.73], [3.01, 8.47, 51.51], [1.09, 9.89, 51.51], [1.09, 0.04, 49.5], [3.01, 1.49, 49.5], [3.0, 8.45, 47.47], [1.09, 9.9, 47.47], [1.08, 0.04, 45.44], [3.0, 7.1, 45.44], [3.0, 8.45, 43.41], [1.08, 9.9, 43.41], [1.08, 0.04, 41.38], [3.0, 1.49, 41.38], [3.0, 8.45, 39.35], [1.08, 9.9, 39.35], [1.08, 0.04, 37.32], [3.0, 7.1, 37.32], [3.0, 8.46, 35.31], [1.08, 9.93, 35.25], [1.09, 0.19, 33.26], [3.01, 1.63, 33.17], [3.0, 8.59, 31.54], [1.07, 9.99, 31.26], [3.01, 7.52, 52.72], [1.09, 10.83, 52.73]], "relaxed_positions_A": [[0.95, 2.08, 7.75], [2.87, 0.43, 8.44], [2.87, 4.95, 8.5], [0.96, 9.77, 9.57], [0.95, 3.83, 9.68], [2.87, 7.6, 10.43], [2.87, 1.31, 10.71], [0.95, 6.25, 11.47], [0.95, 10.8, 11.81], [2.87, 9.02, 12.48], [0.96, 3.47, 13.48], [2.88, 5.22, 14.14], [2.88, 0.68, 14.41], [0.96, 6.98, 15.26], [0.96, 1.95, 15.5], [2.88, 9.27, 16.16], [2.88, 4.24, 16.4], [0.96, 10.54, 17.25], [0.96, 6.0, 17.52], [2.88, 7.75, 18.18], [0.96, 2.14, 19.21], [2.88, 0.39, 19.86], [2.88, 4.93, 20.13], [0.96, 9.85, 20.98], [0.96, 3.66, 21.22], [2.88, 7.56, 21.88], [2.88, 1.37, 22.12], [0.96, 6.29, 22.97], [0.96, 10.83, 23.24], [2.88, 9.08, 23.9], [1.14, 3.54, 25.01], [3.32, 5.38, 25.6], [3.02, 0.65, 25.94], [1.04, 7.36, 26.52], [1.09, 1.95, 27.0], [3.21, 8.98, 27.69], [3.09, 4.14, 27.83], [1.08, 10.44, 29.06], [1.13, 5.54, 29.08], [3.07, 7.36, 29.7], [3.0, 2.86, 51.52], [1.08, 4.29, 51.52], [1.08, 5.65, 49.51], [3.0, 7.1, 49.51], [3.0, 2.85, 47.48], [1.08, 4.3, 47.48], [1.08, 5.65, 45.45], [3.0, 1.49, 45.45], [3.0, 2.85, 43.42], [1.08, 4.3, 43.42], [1.08, 5.65, 41.39], [3.0, 7.1, 41.39], [3.0, 2.85, 39.36], [1.08, 4.3, 39.36], [1.08, 5.65, 37.33], [3.0, 1.49, 37.33], [3.0, 2.84, 35.3], [1.08, 4.28, 35.32], [1.08, 5.54, 33.24], [3.0, 6.98, 33.43], [3.0, 2.56, 30.88], [1.08, 4.03, 31.32], [3.0, 1.92, 52.74], [1.09, 5.23, 52.74], [3.0, 8.47, 51.52], [1.08, 9.9, 51.52], [1.08, 0.04, 49.51], [3.0, 1.49, 49.51], [3.0, 8.46, 47.48], [1.08, 9.91, 47.48], [1.08, 0.04, 45.45], [3.0, 7.1, 45.45], [3.0, 8.46, 43.42], [1.08, 9.91, 43.42], [1.08, 0.04, 41.39], [3.0, 1.49, 41.39], [3.0, 8.46, 39.36], [1.08, 9.91, 39.36], [1.08, 0.04, 37.33], [3.0, 7.1, 37.33], [3.0, 8.47, 35.34], [1.08, 9.92, 35.27], [1.08, 0.19, 33.31], [3.0, 1.62, 33.17], [3.0, 8.57, 31.61], [1.07, 9.97, 31.32], [3.0, 7.53, 52.74], [1.09, 10.84, 52.74]], "largest_force_eV_per_A": 0.043}, "notes_on_the_results": {"warnings": ["Alone, the slab of Ge has states deep in its gap, as a face that isn't fully reconstructed does. Its bare levels, the dipole and the work may therefore be far from a real surface's, and so may the line-up where the crystals hardly bond."]}, "run_times": ["structure search with the learned potential PET-MAD and D3 (88 atoms): 166 s on 16 vCPUs (Intel Xeon).", "r²SCAN+rVV10 potentials and edges of a bulk crystal in our DFT code, 2 runs (2 to 20 atoms): 3 to 6 s each on 16 vCPUs (AMD EPYC).", "HSE06 band edges of a bulk crystal in our DFT code, 2 runs (2 to 20 atoms): 4 to 18 s each on 16 vCPUs (AMD EPYC).", "r²SCAN+rVV10 relaxation of a slab in our DFT code, 3 runs (40 to 88 atoms): 54 to 208 s each on 16 vCPUs (AMD EPYC).", "r²SCAN+rVV10 single point of a slab in our DFT code, 3 runs (40 to 88 atoms): 25 to 103 s each on 16 vCPUs (AMD EPYC)."]}